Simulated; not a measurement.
{"material": "Pnnm FeSe₂(001) on C2/c SnNb₂O₆(100)", "family": "junctions of semiconductors and insulators", "design": {"substrate": "SnNb2O6", "film": "FeSe2", "fit": 1}, "method": "One abrupt interface between two stoichiometric slabs in vacuum, at 0 K, with the film strained to the substrate. Indices are on the axes of each space group's standard setting. Each crystal was relaxed beforehand in r²SCAN+rVV10 in VASP. The learned potential PET-MAD ranked its faces and endings, and with D3 chose the arrangement, and but for magnetic metals and some other magnets set the film's thinning and inner displacements and each slab's far face, which DFT holds as they are. r²SCAN+rVV10 in our DFT code (PAW, 480 eV, dipole correction) relaxed up to 6 Å on each side of the interface, and the same atoms of each slab alone, for up to three pairs of endings. The values are those of the pair with the highest work of separation less the cost of its two cuts, which is the potential's less what the bare slabs gain in DFT. Band edges are those of the unstrained bulk crystals in HSE06, plus any spin–orbit shift, lined up by the atoms' potentials in each slab's middle, and followed to the interface along any field there. The spin–orbit shifts of SnNb₂O₆ and FeSe₂ are from r²SCAN in VASP.", "check_against_measurements": {"summary": "The valence offsets were compared with published measurements on 103 pairs, whatever face was measured, and the conduction offsets on 40, many of them derived from measured gaps. They were 0.91 and 0.93 eV off (root mean square). Half of the valence offsets were within 0.38 eV, but 19 missed by over 1 eV, and the worst by 3.9 eV. Sorted afterwards, those with a face that is said to be made neutral by a partly filled plane, or with a warning of a field, did no better than predicting no change, and those with a gap of over 6 eV were about 1.2 eV off. The work and the dipole are unchecked. About a fifth of the library was added after this comparison: most of its magnets, ordered alloys and semimetals, every crystal of over 24 atoms, and those with Pr, Nd or a noble gas.", "properties": {"valence offset": {"bar": "missed, with a mean error in a change of 0.92 eV, against a bar of 0.35 and 1.76 for predicting no change", "least_change_taken_as_resolved": "0.95 eV"}, "conduction offset": {"bar": "missed, with a mean error in a change of 0.70 eV, against a bar of 0.35 and 1.42 for predicting no change", "least_change_taken_as_resolved": "0.95 eV"}}}, "known_limit": "Our DFT code often warns that a k-mesh, which is shifted off Γ, lacks the crystal's symmetry. For 107 bulk crystals with that warning, the HSE06 gaps were within 0.1 eV of VASP's. Its effect on the slabs is untested.", "warnings": ["Nothing tests how far the two crystals would react in time, or whether this interface could be grown. Other faces, endings or oxygen contents can give very different values."], "caution": "Some of these results are doubtful; see the notes after them.", "substrate": {"formula": "SnNb2O6", "space_group": "C2/c", "lattice_lengths_A": [17.081, 4.876, 5.55], "face": "(100)", "cells_in_the_ending": 1, "outer_planes_before_relaxing": "Sn, O₂ at 1.2 Å, O₂ at 2.4 Å, Nb₂ at 2.9 Å (the cut goes through a plane of Sn₂, and leaves it partly filled, with Sn)", "on_the_relaxed_bare_face": "each element's outermost atom lies at a depth of 0.0 Å for Sn, 0.8 Å for O and 2.4 Å for Nb", "hse06_gap_eV": 2.48, "r2scan_rvv10_gap_without_spin_orbit_coupling_eV": 1.91, "spin_orbit_coupling_included": true, "bare_ionisation_energy_eV": 5.57, "bare_electron_affinity_eV": 3.09}, "film": {"formula": "FeSe2", "space_group": "Pnnm", "lattice_lengths_A": [4.77, 5.745, 3.572], "face": "(001)", "cells_in_the_ending": 1, "outer_planes_before_relaxing": "FeSe₂, FeSe₂ at 1.8 Å", "on_the_relaxed_bare_face": "each element's outermost atom lies at a depth of 0.0 Å for Se and 0.3 Å for Fe", "note": "The lattice lengths are the unstrained crystal's, and the bare levels the strained film's.", "hse06_gap_eV": 1.55, "r2scan_rvv10_gap_without_spin_orbit_coupling_eV": 0.79, "spin_orbit_coupling_included": true, "bare_ionisation_energy_eV": 5.61, "bare_electron_affinity_eV": 4.06}, "fit": "1 cell of FeSe₂(001) on 1 of SnNb₂O₆(100), with [100] along [010], in 27.1 Å² and 93 atoms; the film is strained by +2.2% and −3.4% in the plane and −0.1% along its normal", "values": {"valence_offset_eV": 0.81, "conduction_offset_eV": -0.11, "work_of_separation_J_per_m2": 0.81, "shortest_distance_across_A": 2.58, "interface_dipole_eV": 0.85, "alignment": "between types I and II, as the two conduction edges are nearly level"}, "standard_errors": {}, "definitions": {"valence_offset_eV": "The film's valence edge less the substrate's.", "conduction_offset_eV": "The film's conduction edge less the substrate's.", "work_of_separation_J_per_m2": "The energy to part the interface into two relaxed slabs, with the film still strained.", "shortest_distance_across_A": "The shortest distance between an atom of the substrate and one of the film.", "interface_dipole_eV": "How far joining raises the film's levels against the substrate's, from where a common vacuum level puts them."}, "search": ["the learned potential PET-MAD, with D3's dispersion, relaxed 32 placings, and has a work of separation of 0.79 J/m² for this one", "SnNb₂O₆ ends, before relaxing and in one cell of its face, in Sn, O₂ at 1.2 Å, O₂ at 2.4 Å, Nb₂ at 2.9 Å (the cut goes through a plane of Sn₂, and leaves it partly filled, with Sn)", "FeSe₂ ends, before relaxing and in one cell of its face, in FeSe₂, FeSe₂ at 1.8 Å"], "other_endings": [], "bonding": "shortest distance across 2.58 Å (Fe–Sn, the film's atom first); contacts within 1.17 times their covalent radii and 0.7 Å of both atoms' shortest: Fe–Sn 3.7 per nm² at 2.58 Å", "structure": {"cell_A": [[4.876, 0.0, 0.0], [0.0, 5.55, 0.0], [0.0, 0.0, 61.44]], "symbols": "Sn O O O O Nb Nb O O O O Nb Nb O O O O Sn Sn O O O O Nb Nb O O O O Nb Nb O O O O Sn Sn O O O O Nb Nb O O O O Nb Nb O O O O Sn Fe Se Se Fe Se Se Fe Se Se Fe Se Se Fe Se Se Fe Se Se Fe Se Se Fe Se Se Fe Se Se Fe Se Se Fe Se Se Fe Se Se Fe Se Se", "substrate_atoms": 54, "positions_from_the_learned_potential_A": [[1.0, 0.71, 6.71], [1.97, 4.57, 7.48], [2.61, 1.7, 7.6], [0.11, 2.81, 8.65], [4.8, 0.15, 8.56], [1.27, 4.15, 9.12], [3.53, 1.46, 9.15], [2.19, 0.39, 10.04], [2.71, 3.18, 10.02], [0.25, 4.39, 11.02], [4.6, 1.6, 11.08], [1.17, 0.62, 11.92], [3.71, 3.4, 11.92], [2.24, 2.05, 12.38], [2.64, 4.83, 12.38], [0.39, 0.19, 13.58], [4.49, 2.97, 13.58], [3.74, 1.09, 14.81], [1.14, 3.86, 14.81], [4.49, 4.76, 16.05], [0.39, 1.98, 16.05], [2.64, 2.9, 17.25], [2.24, 0.12, 17.25], [3.71, 4.33, 17.71], [1.17, 1.55, 17.71], [4.57, 0.59, 18.56], [0.31, 3.37, 18.56], [2.75, 4.51, 19.61], [2.13, 1.73, 19.61], [3.61, 0.77, 20.46], [1.27, 3.55, 20.46], [4.67, 2.2, 20.92], [0.2, 4.98, 20.92], [2.83, 0.34, 22.12], [2.05, 3.12, 22.12], [1.3, 1.24, 23.35], [3.58, 4.01, 23.35], [2.05, 4.91, 24.59], [2.83, 2.13, 24.59], [0.2, 3.05, 25.79], [4.67, 0.27, 25.79], [1.29, 4.47, 26.25], [3.62, 1.7, 26.23], [2.19, 0.69, 27.15], [2.72, 3.49, 27.11], [0.25, 4.69, 28.12], [4.6, 1.93, 28.15], [1.19, 0.98, 28.98], [3.78, 3.65, 29.04], [2.34, 2.29, 29.53], [2.52, 4.95, 29.64], [0.42, 0.51, 30.58], [4.7, 3.38, 30.62], [1.35, 4.46, 31.45], [2.77, 3.81, 54.42], [1.78, 1.79, 54.73], [3.76, 0.27, 54.73], [0.34, 1.03, 52.94], [4.19, 3.06, 52.87], [1.35, 4.55, 52.87], [2.77, 3.81, 51.13], [1.72, 1.74, 51.15], [3.82, 0.32, 51.15], [0.33, 1.03, 49.36], [4.16, 3.09, 49.36], [1.38, 4.52, 49.36], [2.77, 3.8, 47.58], [1.72, 1.74, 47.58], [3.82, 0.31, 47.57], [0.33, 1.03, 45.79], [4.16, 3.09, 45.79], [1.38, 4.52, 45.79], [2.77, 3.8, 44.01], [1.72, 1.74, 44.01], [3.82, 0.31, 44.01], [0.33, 1.03, 42.22], [4.16, 3.09, 42.22], [1.38, 4.52, 42.22], [2.77, 3.8, 40.44], [1.72, 1.74, 40.44], [3.82, 0.31, 40.44], [0.33, 1.03, 38.66], [4.16, 3.09, 38.66], [1.38, 4.52, 38.66], [2.77, 3.8, 36.87], [1.73, 1.74, 36.87], [3.81, 0.31, 36.88], [0.33, 1.02, 35.1], [4.18, 3.07, 35.09], [1.35, 4.53, 35.13], [2.7, 3.83, 33.5], [1.79, 1.74, 33.31], [3.76, 0.3, 33.39]], "relaxed_positions_A": [[1.0, 0.71, 6.71], [1.97, 4.57, 7.48], [2.61, 1.7, 7.6], [0.11, 2.81, 8.65], [4.8, 0.15, 8.56], [1.27, 4.15, 9.12], [3.53, 1.46, 9.15], [2.19, 0.39, 10.04], [2.71, 3.18, 10.02], [0.25, 4.39, 11.02], [4.6, 1.6, 11.08], [1.17, 0.62, 11.92], [3.71, 3.4, 11.92], [2.24, 2.05, 12.38], [2.64, 4.83, 12.38], [0.39, 0.19, 13.58], [4.49, 2.97, 13.58], [3.74, 1.09, 14.81], [1.14, 3.86, 14.81], [4.49, 4.76, 16.05], [0.39, 1.98, 16.05], [2.64, 2.9, 17.25], [2.24, 0.12, 17.25], [3.71, 4.33, 17.71], [1.17, 1.55, 17.71], [4.57, 0.59, 18.56], [0.31, 3.37, 18.56], [2.75, 4.51, 19.61], [2.13, 1.73, 19.61], [3.61, 0.77, 20.46], [1.27, 3.55, 20.46], [4.67, 2.2, 20.92], [0.2, 4.98, 20.92], [2.83, 0.34, 22.12], [2.05, 3.12, 22.12], [1.3, 1.24, 23.35], [3.58, 4.01, 23.35], [2.05, 4.91, 24.59], [2.83, 2.13, 24.59], [0.2, 3.05, 25.79], [4.67, 0.27, 25.79], [1.29, 4.46, 26.26], [3.63, 1.71, 26.23], [2.2, 0.68, 27.15], [2.72, 3.49, 27.11], [0.24, 4.68, 28.11], [4.61, 1.94, 28.13], [1.18, 0.97, 28.96], [3.76, 3.66, 29.07], [2.35, 2.28, 29.51], [2.49, 4.95, 29.69], [0.36, 0.52, 30.53], [4.7, 3.39, 30.62], [1.28, 4.54, 31.52], [2.85, 3.74, 54.42], [1.86, 1.73, 54.73], [3.84, 0.2, 54.73], [0.42, 0.96, 52.94], [4.27, 3.0, 52.87], [1.43, 4.48, 52.87], [2.85, 3.74, 51.13], [1.8, 1.68, 51.15], [3.9, 0.25, 51.14], [0.41, 0.96, 49.36], [4.24, 3.02, 49.36], [1.46, 4.45, 49.36], [2.85, 3.74, 47.58], [1.8, 1.67, 47.57], [3.9, 0.25, 47.57], [0.41, 0.96, 45.79], [4.24, 3.02, 45.79], [1.46, 4.45, 45.79], [2.85, 3.74, 44.01], [1.8, 1.67, 44.01], [3.9, 0.25, 44.01], [0.41, 0.96, 42.22], [4.24, 3.02, 42.22], [1.46, 4.45, 42.22], [2.85, 3.74, 40.44], [1.8, 1.67, 40.44], [3.9, 0.25, 40.44], [0.41, 0.96, 38.65], [4.24, 3.02, 38.65], [1.46, 4.45, 38.66], [2.84, 3.73, 36.88], [1.81, 1.67, 36.87], [3.9, 0.24, 36.87], [0.43, 0.94, 35.08], [4.25, 2.99, 35.1], [1.45, 4.45, 35.14], [2.76, 3.74, 33.48], [1.89, 1.66, 33.24], [3.89, 0.18, 33.35]], "largest_force_eV_per_A": 0.067}, "notes_on_the_results": {"warnings": ["SnNb₂O₆'s bare levels, and so the dipole, are those of its partly filled plane, and may be far from a real surface's. So may the line-up, where the crystals hardly bond.", "Alone, the slab of FeSe₂ has states deep in its gap, as a face that isn't fully reconstructed does. Its bare levels, the dipole and the work may therefore be far from a real surface's, and so may the line-up where the crystals hardly bond.", "The joined cell has next to no gap in r²SCAN, so the offsets depend on how the states there are filled.", "The comparison with measurements had no search of the whole zone, and took every spin–orbit shift from r²SCAN, so it doesn't test how the edges of FeSe₂ are found here."]}, "run_times": ["structure search with the learned potential PET-MAD and D3 (93 atoms): 279 s on 16 vCPUs (AMD EPYC).", "r²SCAN+rVV10 potentials and edges of a bulk crystal in our DFT code, 2 runs (6 to 18 atoms): 6 to 25 s each on 16 vCPUs (AMD EPYC, Intel Xeon).", "HSE06 band edges of a bulk crystal in our DFT code (18 atoms): 12 s on 60 vCPUs (AMD EPYC).", "HSE06 band edges of a bulk crystal in our DFT code (6 atoms): 12 s on 16 vCPUs (AMD EPYC).", "r²SCAN+rVV10 relaxation of a slab in our DFT code, 3 runs (39 to 93 atoms): 66 to 588 s each on 16 vCPUs (Intel Xeon).", "r²SCAN+rVV10 single point of a slab in our DFT code, 3 runs (39 to 93 atoms): 46 to 155 s each on 16 vCPUs (Intel Xeon).", "HSE06 band edges of SnNb₂O₆, at listed points and over the zone, in our DFT code (18 atoms): 18 s on 16 vCPUs (AMD EPYC).", "HSE06 band edges of FeSe₂, at listed points and over the zone, in our DFT code (6 atoms): 11 s on 16 vCPUs (AMD EPYC)."]}